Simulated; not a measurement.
{"formula": "Zr8Cu3Ag", "space_group": "P4/mmm", "property": "plasma frequency and Fermi velocity", "method": {"name": "r²SCAN", "program": "The DFT code and BoltzTraP2 26.3.1", "known_error": "In our tests on 28 metals, its plasma frequencies missed the measured ones by 13% in the median and were mostly too high, most of all in the magnets Fe and FeSn, at 1.7 and 2.6 times the measured."}, "notes": ["BoltzTraP2 interpolated the bands from 583 irreducible k-points. The sums over the Fermi surface are at 300 K, without spin–orbit coupling. The plasma frequency is Drude's, unscreened. All electrons are taken to have one mean free path λ, which isn't calculated. Correlations that make electrons heavier are left out."], "values": {"plasma_frequency_eV": 3.24, "rms_fermi_velocity_1e5_m_per_s": 3.72, "resistivity_times_mean_free_path_1e-16_ohm_m2": 19.0, "lowest_plasma_frequency_eV": 2.77, "highest_plasma_frequency_eV": 3.45, "resistivity_times_mean_free_path_along_best_axis_1e-16_ohm_m2": 15.8, "resistivity_times_mean_free_path_along_worst_axis_1e-16_ohm_m2": 31.4}, "structure": {"cell": {"a": 3.226, "c": 22.835}, "sites": [["Zr", "2g", 0, 0, 0.1695], ["Zr", "2g", 0, 0, 0.3193], ["Zr", "2h", 0.5, 0.5, 0.0751], ["Zr", "2h", 0.5, 0.5, 0.413], ["Cu", "1a", 0, 0, 0], ["Cu", "2h", 0.5, 0.5, 0.2448], ["Ag", "1b", 0, 0, 0.5]], "relaxed_in": "r²SCAN", "starting_structure": "a guess, made by putting other elements into another crystal's structure, and relaxing or resizing it with learned potentials"}, "ground_state": {"method": "r²SCAN", "program": "dft", "energy_above_hull_meV_per_atom": 0, "magnetic_order": "none"}, "notes_on_the_results": {"notes": ["The plasma frequency is 3.45 eV in the ab plane and 2.77 along c, with a root mean square of 3.24. On their own k-mesh, these sums have 0.58 states per eV and atom at the Fermi level.", "The resistivity times λ is 15.8 × 10⁻¹⁶ Ω m² in the ab plane and 31.4 along c, with a harmonic mean of 19.0."]}, "run_times": {"this_property": ["r²SCAN single point with band energies (12 atoms, 196 k-points, bands at 55 k-points): 24 s on 4 vCPUs (AMD EPYC).", "r²SCAN single point with band energies, 6 runs (12 atoms, 196 k-points): from 13 s (bands at 102 k-points) to 29 s (bands at 320 k-points) on 16 vCPUs (AMD EPYC), summing to 2.4 min.", "BoltzTraP2, band interpolation and Boltzmann transport, 4 runs (12 atoms): from 3 s (10 bands, 240 irreducible k-points) to 6 s (11 bands, 583 irreducible k-points) on 4 vCPUs (AMD EPYC), summing to 19 s.", "Together these used 41 vCPU-minutes."]}}